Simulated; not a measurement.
{"material": "Fm-3m VN(100) on Cmc2₁ BaZnF₄(010)", "family": "metals on semiconductors and insulators", "design": {"substrate": "BaZnF4", "film": "VN", "fit": 1}, "method": "One abrupt interface between two stoichiometric slabs in vacuum, at 0 K, with the film strained to the substrate. Indices are on the axes of each space group's standard setting. Each crystal was relaxed beforehand in r²SCAN+rVV10 in VASP. The learned potential PET-MAD ranked its faces and endings, and with D3 chose the arrangement, and but for magnetic metals and some other magnets set the film's thinning and inner displacements and each slab's far face, which DFT holds as they are. r²SCAN+rVV10 in our DFT code (PAW, 480 eV, dipole correction) relaxed up to 6 Å on each side of the interface, and the same atoms of each slab alone, for up to three pairs of endings. The values are those of the pair with the highest work of separation less the cost of its two cuts, which is the potential's less what the bare slabs gain in DFT. Band edges are those of the unstrained bulk crystals in HSE06, plus any spin–orbit shift from r²SCAN in VASP, lined up by the atoms' potentials in each slab's middle, and followed to the interface along any field there.", "check_against_measurements": {"summary": "The barriers were compared with published measurements on 249 pairs, whatever face was measured and with a pair's two barriers related by its measured gap, and were 0.45 eV off for electrons and 0.53 for holes (root mean square), with the largest misses on wide gaps. Their differences between two substrates under one metal beat predicting none, though for electrons only narrowly without the gaps of over 5 eV, but those between two metals on one substrate didn't: they were 0.44 eV off against 0.38, though 70% of those measured at 0.2 eV or more had the right sign. The works were compared with those of 62 pairs, mostly from liquid drops on ceramics or glass and then raised by 28% (the median by which the solid metals' calculated surface energies exceed their liquids' measured surface tensions), and were 0.76 J/m² too high on average, most of all on nitrides, SiC and diamond, and their differences were worse than predicting none (1.04 against 0.54 J/m²). The dipole is unchecked. Where two metals' barriers were calculated to differ by 0.65 eV or more, the measured difference was typically a third of that, so a ranking of metals is the calculation's, and may not hold in real contacts. The 25 electron barriers that were calculated at 0.6 eV or less, with 1.5 eV or more for holes, were 0.5 eV too low on average. About a fifth of the library was added after this comparison: most of its magnets, ordered alloys and semimetals, every crystal of over 24 atoms, and those with Pr, Nd or a noble gas. Eleven electron barriers with those metals, seven of them Cr's, were then 0.77 eV off, or 0.43 without Cr on BN, which was 2.2 eV too low. Three more were stopped unfinished.", "properties": {"electron barrier": {"bar": "missed, with an error in a change of substrate of 0.63 eV, against a bar of 0.40 and 1.31 for predicting no change", "least_change_taken_as_resolved": "0.65 eV"}, "hole barrier": {"bar": "missed, with an error in a change of substrate of 0.80 eV, against a bar of 0.40 and 1.71 for predicting no change", "least_change_taken_as_resolved": "0.8 eV"}}, "failed": {"a barrier's change between two metals on one substrate": "an error of 0.44 eV, against a bar of 0.40 and 0.38 for predicting no change", "work of separation": "an error in a change of 1.04 J/m², against a bar of 0.45 and 0.54 for predicting no change"}}, "known_limit": "Against measurements of liquid metals on crystals with a gap, this method's works of separation did worse than predicting no change. They are those of ideal, clean faces, and can be many times the measured ones, above all on diamond, SiC and nitrides. Our DFT code often warns that a k-mesh, which is shifted off Γ, lacks the crystal's symmetry. For 107 bulk crystals with that warning, the HSE06 gaps were within 0.1 eV of VASP's. Its effect on the slabs is untested.", "warnings": ["VN is taken to have no magnetic order, and so has no spin here, whether or not r²SCAN would give it a moment.", "Nothing tests how far the two crystals would react in time, or whether this interface could be grown. Other faces, endings or oxygen contents can give very different values."], "substrate": {"formula": "BaZnF4", "space_group": "Cmc2_1", "lattice_lengths_A": [4.213, 14.326, 5.765], "face": "(010)", "cells_in_the_ending": 1, "outer_planes_before_relaxing": "F, F at 0.4 Å, Ba at 0.8 Å, ZnF at 1.7 Å", "on_the_relaxed_bare_face": "each element's outermost atom lies at a depth of 0.0 Å for F, 0.9 Å for Ba and 1.4 Å for Zn", "hse06_gap_eV": 7.17, "r2scan_rvv10_gap_without_spin_orbit_coupling_eV": 5.39, "spin_orbit_coupling_included": true, "bare_ionisation_energy_eV": 9.12, "bare_electron_affinity_eV": 1.96}, "film": {"formula": "VN", "space_group": "Fm-3m", "lattice_lengths_A": [4.099, 4.099, 4.099], "face": "(100)", "cells_in_the_ending": 1, "outer_planes_before_relaxing": "VN, VN at 2.0 Å", "on_the_relaxed_bare_face": "each element's outermost atom lies at a depth of 0.0 Å for N and 0.3 Å for V", "note": "The lattice lengths are the unstrained crystal's, and the bare levels the strained film's.", "bare_work_function_eV": 3.78}, "fit": "6 cells of VN(100) on 2 of BaZnF₄(010), with [011] along [001], in 48.6 Å² and 144 atoms; the film is strained by −0.6% and −3.1% in the plane and +1.3% along its normal", "values": {"electron_barrier_eV": 0.94, "hole_barrier_eV": 6.23, "work_of_separation_J_per_m2": 0.69, "shortest_distance_across_A": 2.21, "interface_dipole_eV": 0.89}, "standard_errors": {}, "definitions": {"electron_barrier_eV": "The substrate's conduction edge less the Fermi level.", "hole_barrier_eV": "The Fermi level less the substrate's valence edge.", "work_of_separation_J_per_m2": "The energy to part the interface into two relaxed slabs, with the film still strained.", "shortest_distance_across_A": "The shortest distance between an atom of the substrate and one of the film.", "interface_dipole_eV": "How far joining raises the film's levels against the substrate's, from where a common vacuum level puts them."}, "search": ["the learned potential PET-MAD, with D3's dispersion, relaxed 32 placings, and has a work of separation of 0.96 J/m² for this one", "BaZnF₄ ends, before relaxing and in one cell of its face, in F, F at 0.4 Å, Ba at 0.8 Å, ZnF at 1.7 Å", "VN ends, before relaxing and in one cell of its face, in VN, VN at 2.0 Å"], "other_endings": [], "bonding": "shortest distance across 2.21 Å (V–F, the film's atom first); contacts within 1.17 times their covalent radii and 0.7 Å of both atoms' shortest: V–F 4.1 per nm² at 2.21 Å, N–Ba 6.2 per nm² at 3.00–3.06 Å, V–Ba 4.1 per nm² at 3.42 Å", "structure": {"cell_A": [[0.0, 5.765, 0.0], [-8.426, 0.0, 0.0], [0.0, 0.0, 46.08]], "symbols": "F F Ba Zn F F F F Zn Ba F F F F Ba Zn F F F F Zn Ba F F F F Ba Zn F F F F Zn Ba F F F F Ba Zn F F F F Zn Ba F F F F Ba Zn F F F F Zn Ba F F F F Ba Zn F F F F Zn Ba F F V N V N V N V N V N V N V N V N V N V N V N V N V N V N V N V N V N V N V N V N V N V N V N V N V N V N V N V N V N V N V N V N V N V N V N V N", "substrate_atoms": 72, "positions_from_the_learned_potential_A": [[-2.11, 4.34, 6.83], [-2.11, 1.53, 7.26], [-0.0, 2.94, 7.77], [-2.11, 5.64, 8.27], [-8.42, 5.59, 8.53], [-2.11, 3.82, 9.36], [-2.11, 0.86, 10.02], [-8.42, 2.65, 10.76], [-2.11, 2.68, 10.96], [-0.0, 5.75, 11.74], [-2.11, 4.24, 12.13], [-2.11, 1.48, 12.53], [-4.21, 4.36, 13.96], [-0.0, 1.35, 14.36], [-2.11, 2.87, 14.75], [-0.0, 5.56, 15.55], [-2.11, 5.52, 15.72], [-0.0, 3.7, 16.43], [-4.21, 0.81, 17.23], [-2.11, 2.64, 17.94], [-4.21, 2.67, 18.11], [-2.11, 5.75, 18.9], [-0.0, 4.24, 19.29], [-0.0, 1.48, 19.69], [-2.11, 4.36, 21.12], [-2.11, 1.35, 21.53], [-0.0, 2.89, 21.81], [-2.15, 5.57, 22.66], [-8.42, 5.52, 22.86], [-2.23, 3.9, 23.86], [-2.25, 0.93, 24.32], [-4.21, 2.64, 25.53], [-2.06, 2.63, 25.4], [-4.22, 5.51, 25.84], [-1.86, 4.15, 26.63], [-1.7, 1.27, 26.78], [-6.32, 4.34, 6.83], [-6.32, 1.53, 7.26], [-4.22, 2.94, 7.77], [-6.32, 5.64, 8.27], [-4.21, 5.59, 8.53], [-6.32, 3.82, 9.36], [-6.32, 0.86, 10.02], [-4.21, 2.65, 10.76], [-6.32, 2.68, 10.96], [-4.21, 5.75, 11.74], [-6.32, 4.24, 12.13], [-6.32, 1.48, 12.53], [-8.43, 4.36, 13.96], [-4.21, 1.35, 14.36], [-6.32, 2.87, 14.75], [-4.21, 5.56, 15.55], [-6.32, 5.52, 15.72], [-4.21, 3.7, 16.43], [-8.43, 0.81, 17.23], [-6.32, 2.64, 17.94], [-8.43, 2.67, 18.11], [-6.32, 5.75, 18.9], [-4.21, 4.24, 19.29], [-4.21, 1.48, 19.69], [-6.32, 4.36, 21.12], [-6.32, 1.35, 21.53], [-4.21, 2.89, 21.79], [-6.28, 5.57, 22.66], [-4.21, 5.52, 22.84], [-6.19, 3.9, 23.86], [-6.17, 0.94, 24.31], [-8.42, 2.63, 24.88], [-6.36, 2.62, 25.4], [-8.42, 5.54, 25.55], [-6.58, 4.13, 26.64], [-6.72, 1.26, 26.77], [-2.81, 2.48, 38.98], [-1.4, 1.04, 39.25], [-4.21, 1.03, 37.17], [-2.81, 2.48, 37.03], [-2.81, 2.48, 34.99], [-4.21, 1.04, 34.99], [-4.28, 1.24, 33.05], [-2.83, 2.68, 32.92], [-2.78, 2.6, 30.79], [-4.25, 1.21, 30.93], [-4.21, 1.3, 29.04], [-2.82, 2.7, 28.77], [-8.43, 2.48, 38.98], [-7.02, 1.04, 39.25], [-1.41, 1.03, 37.17], [-8.42, 2.48, 37.03], [-0.0, 2.48, 34.99], [-1.4, 1.04, 34.99], [-1.39, 1.33, 33.06], [-8.4, 2.67, 32.9], [-8.34, 2.65, 30.66], [-1.37, 1.26, 30.9], [-1.48, 1.21, 28.85], [-0.01, 2.7, 28.7], [-5.62, 2.48, 38.98], [-4.21, 1.04, 39.25], [-7.02, 1.03, 37.17], [-5.62, 2.48, 37.03], [-5.62, 2.48, 34.99], [-7.02, 1.04, 34.99], [-6.98, 1.25, 33.04], [-5.63, 2.71, 32.9], [-5.7, 2.7, 30.76], [-7.02, 1.19, 30.88], [-6.96, 1.3, 28.84], [-5.55, 2.68, 28.7], [-2.81, 5.36, 38.98], [-1.4, 3.92, 39.25], [-4.21, 3.92, 37.17], [-2.81, 5.36, 37.03], [-2.81, 5.36, 34.99], [-4.21, 3.92, 34.99], [-4.18, 4.2, 33.06], [-2.79, 5.58, 32.9], [-2.72, 5.58, 30.74], [-4.19, 4.11, 30.94], [-4.21, 4.09, 29.05], [-2.9, 5.58, 28.68], [-8.43, 5.36, 38.98], [-7.02, 3.92, 39.25], [-1.41, 3.92, 37.17], [-8.42, 5.36, 37.03], [-0.0, 5.36, 34.99], [-1.4, 3.92, 34.99], [-1.38, 4.13, 33.04], [-0.02, 5.58, 32.9], [-0.09, 5.58, 30.65], [-1.39, 4.08, 30.87], [-1.48, 4.22, 28.86], [-8.41, 5.57, 28.64], [-5.62, 5.36, 38.98], [-4.21, 3.92, 39.25], [-7.02, 3.92, 37.17], [-5.62, 5.36, 37.03], [-5.62, 5.36, 34.99], [-7.02, 3.92, 34.99], [-7.1, 4.18, 33.06], [-5.63, 5.53, 32.9], [-5.67, 5.48, 30.74], [-7.08, 4.14, 30.88], [-6.92, 4.07, 28.84], [-5.56, 5.57, 28.74]], "relaxed_positions_A": [[-2.11, 4.34, 6.83], [-2.11, 1.53, 7.26], [-0.0, 2.94, 7.77], [-2.11, 5.64, 8.27], [-8.42, 5.59, 8.53], [-2.11, 3.82, 9.36], [-2.11, 0.86, 10.02], [-8.42, 2.65, 10.76], [-2.11, 2.68, 10.96], [0.0, 5.75, 11.74], [-2.11, 4.24, 12.13], [-2.11, 1.48, 12.53], [-4.21, 4.36, 13.96], [0.0, 1.35, 14.36], [-2.11, 2.87, 14.75], [0.0, 5.56, 15.55], [-2.11, 5.52, 15.72], [0.0, 3.7, 16.43], [-4.21, 0.81, 17.23], [-2.11, 2.64, 17.94], [-4.21, 2.67, 18.11], [-2.11, 5.75, 18.9], [0.0, 4.24, 19.29], [0.0, 1.48, 19.69], [-2.11, 4.36, 21.12], [-2.11, 1.35, 21.53], [-0.0, 2.87, 21.95], [-2.15, 5.56, 22.69], [-8.43, 5.55, 22.88], [-2.18, 3.75, 23.65], [-2.25, 0.9, 24.32], [-4.22, 2.65, 25.37], [-2.08, 2.68, 25.35], [-4.22, 5.73, 26.09], [-2.03, 4.31, 26.39], [-1.74, 1.41, 26.79], [-6.32, 4.34, 6.83], [-6.32, 1.53, 7.26], [-4.22, 2.94, 7.77], [-6.32, 5.64, 8.27], [-4.21, 5.59, 8.53], [-6.32, 3.82, 9.36], [-6.32, 0.86, 10.02], [-4.21, 2.65, 10.76], [-6.32, 2.68, 10.96], [-4.21, 5.75, 11.74], [-6.32, 4.24, 12.13], [-6.32, 1.48, 12.53], [-8.43, 4.36, 13.96], [-4.21, 1.35, 14.36], [-6.32, 2.87, 14.75], [-4.21, 5.56, 15.55], [-6.32, 5.52, 15.72], [-4.21, 3.7, 16.43], [-8.43, 0.81, 17.23], [-6.32, 2.64, 17.94], [-8.43, 2.67, 18.11], [-6.32, 5.75, 18.9], [-4.21, 4.24, 19.29], [-4.21, 1.48, 19.69], [-6.32, 4.36, 21.12], [-6.32, 1.35, 21.53], [-4.21, 2.86, 21.92], [-6.27, 5.56, 22.69], [-4.21, 5.52, 22.75], [-6.24, 3.78, 23.69], [-6.18, 0.91, 24.32], [-8.42, 2.66, 24.86], [-6.34, 2.69, 25.37], [-8.42, 5.65, 25.67], [-6.42, 4.28, 26.49], [-6.66, 1.39, 26.8], [-2.77, 2.85, 39.13], [-1.36, 1.41, 39.4], [-4.18, 1.4, 37.33], [-2.77, 2.85, 37.19], [-2.77, 2.85, 35.15], [-4.18, 1.41, 35.15], [-4.29, 1.36, 33.18], [-2.8, 2.85, 33.06], [-2.79, 2.81, 30.92], [-4.23, 1.38, 31.06], [-4.15, 1.49, 29.16], [-2.79, 2.86, 28.83], [-8.39, 2.85, 39.13], [-6.98, 1.41, 39.4], [-1.37, 1.4, 37.33], [-8.39, 2.85, 37.19], [0.04, 2.85, 35.15], [-1.37, 1.41, 35.15], [-1.35, 1.52, 33.2], [-8.36, 2.81, 33.02], [-8.35, 2.78, 30.77], [-1.36, 1.45, 31.02], [-1.4, 1.4, 28.98], [0.02, 2.87, 28.72], [-5.58, 2.85, 39.13], [-4.17, 1.41, 39.4], [-6.99, 1.4, 37.33], [-5.58, 2.85, 37.19], [-5.58, 2.85, 35.15], [-6.99, 1.41, 35.15], [-6.87, 1.35, 33.18], [-5.59, 2.89, 33.05], [-5.59, 2.95, 30.94], [-6.93, 1.39, 30.99], [-7.05, 1.41, 28.97], [-5.57, 2.82, 28.85], [-2.77, 5.73, 39.13], [-1.36, 4.29, 39.4], [-4.18, 4.29, 37.33], [-2.77, 5.73, 37.19], [-2.77, 5.73, 35.15], [-4.18, 4.29, 35.15], [-4.1, 4.36, 33.19], [-2.72, 5.77, 33.05], [-2.71, 5.8, 30.87], [-4.09, 4.31, 31.08], [-4.2, 4.22, 29.16], [-2.84, 5.72, 28.8], [-8.39, 5.73, 39.13], [-6.98, 4.29, 39.4], [-1.37, 4.29, 37.33], [-8.39, 5.73, 37.19], [0.04, 5.73, 35.15], [-1.37, 4.29, 35.15], [-1.33, 4.26, 33.19], [0.02, 5.77, 33.02], [-0.0, 5.83, 30.75], [-1.35, 4.29, 30.95], [-1.41, 4.27, 29.01], [-8.4, 5.69, 28.67], [-5.58, 5.73, 39.13], [-4.17, 4.29, 39.4], [-6.99, 4.29, 37.33], [-5.58, 5.73, 37.19], [-5.58, 5.73, 35.15], [-6.99, 4.29, 35.15], [-7.12, 4.28, 33.19], [-5.6, 5.64, 33.04], [-5.59, 5.59, 30.89], [-7.08, 4.3, 30.99], [-6.92, 4.25, 29.01], [-5.54, 5.73, 28.85]], "largest_force_eV_per_A": 0.081}, "run_times": ["structure search with the learned potential PET-MAD and D3 (144 atoms): 318 s on 16 vCPUs (AMD EPYC).", "r²SCAN+rVV10 potentials and edges of a bulk crystal in our DFT code (12 atoms): 6 s on 16 vCPUs (AMD EPYC).", "HSE06 band edges of a bulk crystal in our DFT code (12 atoms): 31 s on 16 vCPUs (Intel Xeon).", "r²SCAN+rVV10 relaxation of a slab in our DFT code, 4 runs (72 to 144 atoms): 50 to 1,296 s each on 16 vCPUs (Intel Xeon).", "r²SCAN+rVV10 single point of a slab in our DFT code, 3 runs (72 to 144 atoms): 79 to 256 s each on 16 vCPUs (Intel Xeon)."]}